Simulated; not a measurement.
{"reaction": "Ru(C2H5)Cp(CO)2 + HBr → Ru(C2H5)Br(CO)2 + CpH", "what": "Protolysis in the gas: the Br of HBr takes the place of Cp on Ru, and that leaves with its H.", "abbreviations": {"CpH": "cyclopentadiene, C5H6", "Cp": "cyclopentadienyl, C5H5"}, "about": "One reaction of two uncharged molecules in the gas. The first is a precursor for atomic layer or chemical vapour deposition, a fragment of one or the product of its earlier exchanges, and the other a co-reactant, etchant, by-product or radical that it may meet. Such reactions run where doses overlap, and are only analogues of those on a surface. The reaction was listed by rule, so the same pair may react faster in another way, and its molecules may never have been made. Each is taken as a monomer, though some, such as BH3 and many of Al's, dimerise. Formulas show which atoms are joined, and no multiple bonds.", "method": {"program": "PySCF 2.15.1, in Gaussian basis sets with density fitting. Elements beyond Kr have scalar-relativistic core potentials, and lighter ones no relativity.", "search": "The learned potential OrbMol-v2 searched each molecule's shapes, conformers and spins. It sought the path from random guesses with the bonds half made, and by drawing the free molecules together, and followed each saddle down on both sides. Isomers of one complex are taken to interconvert freely.", "structures": "The lowest few forms of each molecule and the lowest path's saddles were relaxed in ωB97X-D3(BJ), in def2-TZVP with def2-SVP on C and H. So were that path's intermediates, and the reactants' complex and the deepest one where the potential binds them by over 34 kJ/mol, in one whole spin. That functional also gave the harmonic vibrations (by finite differences), the dipoles, the Mayer bond orders and the Hirshfeld charges, whose free atoms are spherical, spin-restricted Hartree–Fock ones.", "energies": "Single points on those structures in def2-TZVPD, with no counterpoise correction. ωB97M-V is the main method, and each molecule has the spin that is lowest in it. Open shells are unrestricted, and so is a singlet saddle, pair's complex or molecule with a partly filled d shell, where ωB97X-D3(BJ) finds that lower. Those states were tested for stability only in that functional, from which the others start. The d⁰ molecules of Cr, Ru and Os were tested too, unless a doubt says otherwise, but are taken as open shells only where all four functionals prefer that by 8 kJ/mol or more, since exact exchange favours it. Other singlet molecules are restricted and untested. r²SCAN has no exact exchange, and usually puts barriers too low. Spin–orbit coupling is left out, but for the levels of free O, OH and halogen atoms, which are from separate first-order PBE0 runs in our DFT code.", "thermal_terms": "Ideal gases at 1 bar, of rigid rotors with unscaled harmonic vibrations, each in one conformer. The entropy of modes under about 100 cm⁻¹ is damped by Grimme's formula. All the methods share these terms.", "rates": "Transition-state theory from the free reactants over each saddle, with Eckart's tunnelling. That is in series with their meeting, as hard spheres 5 Å across, and with the products' parting, by detailed balance with such a meeting (or for a single product, with its falling apart at kT/h). They're forward rates, in the limit of high pressure, with any complex in a steady state. An error of 10 kJ/mol changes one eightfold at 300 °C. The shared entropies' error can be tenfold too, and isn't in the spread."}, "known_errors": ["Against measurements on small molecules, ωB97M-V missed three of our five marks. Its reaction enthalpies are off by 7 kJ/mol on average (8%) in 27 cases with no transition metal, which passed, and by 20 (24%) in 14 with one, which missed. Its 16 rates of abstraction are off threefold on average, which passed. Its 12 other rates are off twentyfold, and their changes between like cases by 106%, which missed. The worst are its only two of transition metals: Ti(NMe2)4 with NH3 is ten million times too slow, for no known reason, and Fe(CO)4 with H2, which changes spin, 20,000 times too fast. Its 20 activation energies are off by 7 kJ/mol (42%), which missed. In that order CCSD(T), which lacks that Ti case, is off by 6%, 16%, elevenfold, eightfold and 21%. Four more cases have no calculated rate. Nearly all the rates are of silanes and germanes, and none is of Mo, W, Ru, Rh or Ir, nor of an exchange between centres, a silylation, an addition to an oxo or a transfer of O.", "In 47 random cases with a rate, most of them small, a separate search from other random starts gave one over ten times higher in 1 (2%), by 300,000 times, and over ten times lower in 2.", "DFT refines only the potential's lowest saddle for a stage, unless that fails. "], "molecules": {"Ru(C2H5)Cp(CO)2": {"spin": "singlet", "reacting_bonds": ["Ru–C 2.25 Å, order 0.38; summed over that group's 5 donor atoms, 1.82"], "charges_e": ["Ru +0.33"], "dipole_D": 2.94, "symmetry_number": 1}, "HBr": {"spin": "singlet", "reacting_bonds": ["H–Br 1.42 Å, order 0.99"], "dipole_D": 0.95, "symmetry_number": 1}, "Ru(C2H5)Br(CO)2": {"spin": "singlet", "reacting_bonds": ["Ru–Br 2.45 Å, order 0.84"], "charges_e": ["Ru +0.33"], "dipole_D": 3.99, "symmetry_number": 1}, "CpH": {"spin": "singlet", "reacting_bonds": ["H–C 1.11 Å, order 0.92"], "dipole_D": 0.49, "symmetry_number": 2}}, "reaction_enthalpy_at_298_K_kJ_mol": {"ωB97M-V": 88.9, "PW6B95-D3(BJ)": 79.8, "PBE0-D3(BJ)": 78.2, "r²SCAN-D4": 75.3, "range": "13.6 kJ/mol, 17% of their mean size", "signs": "agree"}, "of_which_zero_point_kJ_mol": 6.0, "reaction_entropy_at_298_K_J_mol_K": 40.6, "ωB97M-V_reaction_free_energy_at_1_bar_kJ_mol": {"100 °C": 73.6, "200 °C": 69.5, "300 °C": 65.6, "400 °C": 61.7}, "paths": [{"whole_spin": "singlet", "tries": 168, "path": "The lowest found. A lower one may exist.", "stages": [{"saddle_between": "the reactants' complex and the products' complex, by descents on the potential, whose saddle is like this one", "imaginary_mode_cm-1": "264i", "enthalpy_over_the_free_reactants_at_298_K_kJ_mol": {"ωB97M-V": 119.8, "PW6B95-D3(BJ)": 112.7, "PBE0-D3(BJ)": 106.7, "r²SCAN-D4": 97.4, "range": "22.4 kJ/mol, 21% of their mean size", "signs": "agree"}, "of_which_zero_point_kJ_mol": 4.0, "entropy_at_298_K_J_mol_K": -152.1, "parting": ["Ru–C 2.27 Å, order 0.36; summed over that group's 5 donor atoms, 1.53", "H–Br 2.05 Å, order 0.31"], "forming": ["Ru–Br 3.48 Å, order 0.15", "H–C 1.22 Å, order 0.61"], "charge_on_the_first_reactants_atoms_e": 0.46, "structure_Å": "Ru 0.00 0.00 0.00; C 2.06 -0.15 -0.40; H 2.43 -0.56 0.56; H 2.20 -0.91 -1.18; C 2.84 1.11 -0.74; H 2.45 1.62 -1.64; H 2.81 1.83 0.10; H 3.90 0.88 -0.93; C -0.04 -2.19 0.57; H 0.83 -2.83 0.41; C -0.31 -1.43 1.82; H -0.19 -1.94 2.79; C -1.60 -0.73 1.53; H -2.08 -0.05 2.23; C -2.05 -1.09 0.28; H -2.97 -0.74 -0.20; C -1.08 -2.00 -0.32; H -1.16 -2.44 -1.32; C -0.15 0.45 -1.77; O -0.23 0.72 -2.88; C 0.15 1.87 0.40; O 0.16 3.00 0.51; Br 1.45 1.00 3.00; H 0.51 -0.57 2.07"}], "lowest_complexes_found": [{"what": "the products' complex", "enthalpy_over_the_free_reactants_at_298_K_kJ_mol": {"ωB97M-V": -6.5, "PW6B95-D3(BJ)": -0.1, "PBE0-D3(BJ)": -8.8, "r²SCAN-D4": -11.4, "range": "11.3 kJ/mol, of values near zero", "signs": "too near zero to tell"}, "entropy_at_298_K_J_mol_K": -151.3, "parting": ["Ru–C 2.33 Å, order 0.43; summed over that group's 5 donor atoms, 0.87", "H–Br 5.17 Å, order 0.00"], "forming": ["Ru–Br 2.53 Å, order 0.81", "H–C 1.10 Å, order 0.92"], "charge_on_the_first_reactants_atoms_e": 0.29}]}], "rates": {"°C": [100, 200, 300, 400], "log10_rate_constant_cm3_per_molecule_and_s": {"ωB97M-V": [-31.1, -27.5, -25.1, -23.3], "PW6B95-D3(BJ)": [-30.1, -26.7, -24.4, -22.8], "PBE0-D3(BJ)": [-29.3, -26.0, -23.9, -22.3], "r²SCAN-D4": [-28.0, -25.0, -23.0, -21.6], "range": [3.1, 2.5, 2.1, 1.7]}, "ωB97M-V_log10_chance_per_collision": [-21.6, -18.0, -15.6, -13.9], "ωB97M-V_limited_at_300_°C_by": "a saddle", "ωB97M-V_tunnelling_factor_at_the_highest_saddle": [1.0, 1.0, 1.0, 1.0]}, "run_times": ["search over shapes, conformers and spins, with the learned potential OrbMol-v2, 4 runs (2 to 22 atoms): 14 to 219 s each on 4 vCPUs (AMD EPYC).", "ωB97X-D3(BJ) relaxations and vibrations, and single points in four functionals, in PySCF, 2 runs (13 to 22 atoms): 1,310 to 4,046 s each on 8 vCPUs (AMD EPYC).", "ωB97X-D3(BJ) relaxations and vibrations, and single points in four functionals, in PySCF, 2 runs (2 to 11 atoms): 10 to 154 s each on 4 vCPUs (AMD EPYC).", "search for a reaction's path, with the learned potential OrbMol-v2, 2 runs (24 atoms): 1,217 to 1,382 s each on 16 vCPUs (AMD EPYC).", "ωB97X-D3(BJ) saddle search and vibrations, and single points in four functionals, in PySCF (24 atoms): 3,462 s on 16 vCPUs (AMD EPYC).", "ωB97X-D3(BJ) relaxation of a complex, its vibrations, and single points in four functionals, in PySCF (24 atoms): 4,471 s on 16 vCPUs (AMD EPYC)."]}